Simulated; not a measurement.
{"material": "Pca2₁ ZrO₂(100) on I4/mmm Ba₂ZrS₄(001)", "family": "junctions of semiconductors and insulators", "design": {"substrate": "Ba2ZrS4", "film": "ZrO2 Pca2_1", "fit": 1}, "method": "One abrupt interface between two stoichiometric slabs in vacuum, at 0 K, with the film strained to the substrate. Indices are on the axes of each space group's standard setting. Each crystal was relaxed beforehand in r²SCAN+rVV10 in VASP. The learned potential PET-MAD ranked its faces and endings, and with D3 chose the arrangement, and but for magnetic metals and some other magnets set the film's thinning and inner displacements and each slab's far face, which DFT holds as they are. r²SCAN+rVV10 in our DFT code (PAW, 480 eV, dipole correction) relaxed up to 6 Å on each side of the interface, and the same atoms of each slab alone, for up to three pairs of endings. The values are those of the pair with the highest work of separation less the cost of its two cuts, which is the potential's less what the bare slabs gain in DFT. Band edges are those of the unstrained bulk crystals in HSE06, plus any spin–orbit shift from r²SCAN in VASP, lined up by the atoms' potentials in each slab's middle, and followed to the interface along any field there.", "check_against_measurements": {"summary": "The valence offsets were compared with published measurements on 103 pairs, whatever face was measured, and the conduction offsets on 40, many of them derived from measured gaps. They were 0.91 and 0.93 eV off (root mean square). Half of the valence offsets were within 0.38 eV, but 19 missed by over 1 eV, and the worst by 3.9 eV. Sorted afterwards, those with a face that is said to be made neutral by a partly filled plane, or with a warning of a field, did no better than predicting no change, and those with a gap of over 6 eV were about 1.2 eV off. The work and the dipole are unchecked. About a fifth of the library was added after this comparison: most of its magnets, ordered alloys and semimetals, every crystal of over 24 atoms, and those with Pr, Nd or a noble gas.", "properties": {"valence offset": {"bar": "missed, with a mean error in a change of 0.92 eV, against a bar of 0.35 and 1.76 for predicting no change", "least_change_taken_as_resolved": "0.95 eV"}, "conduction offset": {"bar": "missed, with a mean error in a change of 0.70 eV, against a bar of 0.35 and 1.42 for predicting no change", "least_change_taken_as_resolved": "0.95 eV"}}}, "known_limit": "Our DFT code often warns that a k-mesh, which is shifted off Γ, lacks the crystal's symmetry. For 107 bulk crystals with that warning, the HSE06 gaps were within 0.1 eV of VASP's. Its effect on the slabs is untested.", "warnings": ["Nothing tests how far the two crystals would react in time, or whether this interface could be grown. Other faces, endings or oxygen contents can give very different values."], "caution": "Some of these results are doubtful; see the notes after them.", "substrate": {"formula": "Ba2ZrS4", "space_group": "I4/mmm", "lattice_lengths_A": [4.958, 4.958, 15.764], "face": "(001)", "cells_in_the_ending": 1, "outer_planes_before_relaxing": "S, Ba at 0.3 Å, ZrS₂ at 2.6 Å", "on_the_relaxed_bare_face": "each element's outermost atom lies at a depth of 0.0 Å for S, 0.4 Å for Ba and 2.5 Å for Zr", "hse06_gap_eV": 1.36, "r2scan_rvv10_gap_without_spin_orbit_coupling_eV": 0.9, "spin_orbit_coupling_included": true, "bare_ionisation_energy_eV": 4.93, "bare_electron_affinity_eV": 3.57}, "film": {"formula": "ZrO2", "space_group": "Pca2_1", "lattice_lengths_A": [5.272, 5.064, 5.085], "face": "(100)", "cells_in_the_ending": 1, "outer_planes_before_relaxing": "O, O at 0.5 Å, Zr at 1.1 Å, Zr at 1.4 Å (the cut goes through a plane of O₂, and leaves it partly filled, with O)", "on_the_relaxed_bare_face": "each element's outermost atom lies at a depth of 0.0 Å for O and 1.0 Å for Zr", "note": "The lattice lengths are the unstrained crystal's, and the bare levels the strained film's.", "hse06_gap_eV": 5.5, "r2scan_rvv10_gap_without_spin_orbit_coupling_eV": 4.39, "spin_orbit_coupling_included": true, "bare_ionisation_energy_eV": 8.57, "bare_electron_affinity_eV": 3.06}, "fit": "1 cell of ZrO₂(100) on 1 of Ba₂ZrS₄(001), with [001] along [010], in 24.6 Å² and 63 atoms; the film is strained by −2.1% and −2.5% in the plane and +1.9% along its normal", "values": {"valence_offset_eV": -2.02, "conduction_offset_eV": 2.12, "work_of_separation_J_per_m2": 0.93, "shortest_distance_across_A": 2.69, "interface_dipole_eV": 1.61, "alignment": "straddling (type I), with the lower conduction edge in Ba₂ZrS₄ and the higher valence edge in Ba₂ZrS₄"}, "standard_errors": {}, "definitions": {"valence_offset_eV": "The film's valence edge less the substrate's.", "conduction_offset_eV": "The film's conduction edge less the substrate's.", "work_of_separation_J_per_m2": "The energy to part the interface into two relaxed slabs, with the film still strained.", "shortest_distance_across_A": "The shortest distance between an atom of the substrate and one of the film.", "interface_dipole_eV": "How far joining raises the film's levels against the substrate's, from where a common vacuum level puts them."}, "search": ["the learned potential PET-MAD, with D3's dispersion, relaxed 32 placings, and has a work of separation of 0.98 J/m² for this one", "Ba₂ZrS₄ ends, before relaxing and in one cell of its face, in S, Ba at 0.3 Å, ZrS₂ at 2.6 Å", "ZrO₂ ends, before relaxing and in one cell of its face, in O, O at 0.5 Å, Zr at 1.1 Å, Zr at 1.4 Å (the cut goes through a plane of O₂, and leaves it partly filled, with O)"], "other_endings": [], "bonding": "shortest distance across 2.69 Å (Zr–S, the film's atom first); contacts within 1.17 times their covalent radii and 0.7 Å of both atoms' shortest: Zr–S 4.1 per nm² at 2.69 Å, O–Ba 8.1 per nm² at 2.80–2.87 Å", "structure": {"cell_A": [[4.958, 0.0, 0.0], [0.0, 4.958, 0.0], [0.0, 0.0, 56.0]], "symbols": "S Ba Zr S S Ba S S Ba Zr S S Ba S S Ba Zr S S Ba S O O Zr Zr O O O O Zr Zr O O O O Zr Zr O O O O Zr Zr O O O O Zr Zr O O O O Zr Zr O O O O Zr Zr O O", "substrate_atoms": 21, "positions_from_the_learned_potential_A": [[4.95, 4.95, 7.35], [2.49, 2.48, 7.78], [0.0, 4.96, 9.89], [2.48, 4.96, 9.92], [0.01, 2.48, 9.92], [2.48, 2.48, 12.16], [0.0, 0.0, 12.5], [2.48, 2.48, 15.22], [0.0, 0.0, 15.57], [2.48, 2.48, 17.8], [4.96, 2.48, 17.8], [2.48, 4.96, 17.8], [4.96, 4.96, 20.04], [2.48, 2.48, 20.38], [4.96, 4.96, 23.11], [2.48, 2.48, 23.45], [4.96, 0.0, 25.68], [2.48, 4.96, 25.66], [0.01, 2.48, 25.68], [2.5, 2.5, 27.96], [4.93, 4.95, 28.21], [3.88, 3.71, 48.65], [1.21, 1.29, 48.46], [2.62, 2.53, 47.68], [0.08, 4.92, 47.49], [3.47, 1.01, 46.8], [1.38, 3.6, 46.5], [3.85, 3.59, 46.01], [0.91, 0.97, 45.63], [2.62, 4.9, 45.03], [0.13, 2.58, 44.71], [3.31, 1.61, 44.14], [1.38, 3.93, 43.67], [3.86, 3.94, 43.39], [0.78, 1.63, 42.87], [2.63, 2.59, 42.35], [0.15, 4.88, 42.01], [3.26, 0.87, 41.49], [1.4, 3.52, 40.92], [3.88, 3.52, 40.75], [0.78, 0.87, 40.19], [2.63, 4.88, 39.67], [0.15, 2.58, 39.32], [3.25, 1.63, 38.81], [1.39, 3.95, 38.24], [3.87, 3.94, 38.07], [0.78, 1.63, 37.5], [2.63, 2.59, 36.98], [0.15, 4.88, 36.64], [3.26, 0.87, 36.12], [1.39, 3.53, 35.61], [3.88, 3.54, 35.27], [0.82, 0.9, 34.82], [2.6, 4.9, 34.3], [0.15, 2.55, 33.92], [3.36, 1.55, 33.36], [1.49, 3.77, 33.04], [4.0, 3.91, 32.29], [0.89, 1.41, 32.05], [2.55, 2.55, 31.62], [0.08, 0.02, 30.91], [3.55, 1.37, 30.38], [1.59, 3.71, 30.3]], "relaxed_positions_A": [[4.95, 4.95, 7.35], [2.49, 2.48, 7.78], [0.0, 4.96, 9.89], [2.48, 4.96, 9.92], [0.01, 2.48, 9.92], [2.48, 2.48, 12.16], [0.0, 0.0, 12.5], [2.48, 2.48, 15.22], [0.0, 0.0, 15.57], [2.48, 2.48, 17.8], [4.96, 2.48, 17.8], [2.48, 4.96, 17.8], [4.96, 4.96, 20.04], [2.48, 2.48, 20.38], [4.96, 4.96, 23.11], [2.48, 2.48, 23.45], [4.96, 0.0, 25.66], [2.48, 4.96, 25.67], [0.01, 2.48, 25.68], [2.5, 2.5, 27.97], [4.93, 4.95, 28.22], [3.89, 3.71, 48.67], [1.22, 1.29, 48.48], [2.63, 2.54, 47.7], [0.09, 4.92, 47.5], [3.48, 1.01, 46.81], [1.39, 3.61, 46.52], [3.87, 3.59, 46.03], [0.92, 0.98, 45.65], [2.63, 4.91, 45.05], [0.14, 2.58, 44.73], [3.32, 1.61, 44.16], [1.39, 3.94, 43.69], [3.87, 3.95, 43.41], [0.79, 1.64, 42.89], [2.64, 2.59, 42.37], [0.16, 4.88, 42.03], [3.27, 0.88, 41.51], [1.41, 3.52, 40.94], [3.89, 3.52, 40.77], [0.79, 0.88, 40.21], [2.65, 4.88, 39.69], [0.16, 2.59, 39.34], [3.27, 1.64, 38.82], [1.4, 3.95, 38.26], [3.88, 3.95, 38.09], [0.79, 1.64, 37.52], [2.64, 2.59, 37.0], [0.16, 4.88, 36.66], [3.27, 0.88, 36.14], [1.4, 3.54, 35.64], [3.89, 3.54, 35.3], [0.83, 0.91, 34.84], [2.61, 4.9, 34.31], [0.15, 2.55, 33.93], [3.35, 1.56, 33.39], [1.5, 3.77, 33.07], [4.01, 3.91, 32.31], [0.89, 1.41, 32.07], [2.55, 2.56, 31.63], [0.08, 0.03, 30.91], [3.54, 1.38, 30.4], [1.6, 3.73, 30.33]], "largest_force_eV_per_A": 0.034}, "notes_on_the_results": {"warnings": ["ZrO₂'s bare levels, and so the dipole, are those of its partly filled plane, and may be far from a real surface's. So may the line-up, where the crystals hardly bond."]}, "run_times": ["structure search with the learned potential PET-MAD and D3 (63 atoms): 170 s on 16 vCPUs (AMD EPYC).", "r²SCAN+rVV10 potentials and edges of a bulk crystal in our DFT code, 2 runs (7 to 12 atoms): 7 to 8 s each on 16 vCPUs (AMD EPYC, Intel Xeon).", "HSE06 band edges of a bulk crystal in our DFT code, 2 runs (7 to 12 atoms): 8 to 10 s each on 16 vCPUs (AMD EPYC).", "r²SCAN+rVV10 relaxation of a slab in our DFT code, 3 runs (21 to 63 atoms): 34 to 122 s each on 16 vCPUs (Intel Xeon).", "r²SCAN+rVV10 single point of a slab in our DFT code, 3 runs (21 to 63 atoms): 6 to 49 s each on 16 vCPUs (AMD EPYC, Intel Xeon)."]}